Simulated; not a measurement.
{"series": "Paramagnetic defects on a site of O in crystalline InGaZnO₄, with Ga and Zn ordered in rows, at the charge 0", "what_changes": "what is there (a small v is a vacancy)", "about": "These values are gathered from the members' own records, and the series may have further members that aren't given here. A pair of members is compared in the methods that have both. The methods disagree on it if two put it in opposite orders, each by more than any stated margin, and it's otherwise too close to tell if one is within that margin. Signs are counted likewise. A percentage is null where the mean size is within the margin. Agreement between methods doesn't show that they're right.", "quantities": [{"quantity": "the principal hyperfine coupling of ⁶⁹Ga, for the shell and along the axis where it's largest in HSE06, in MHz", "methods_and_checks": ["These are calculated by DFT in VASP, in HSE06, a dielectric-dependent PBE0, r²SCAN and PBEsol, all at HSE06's static structure, with no spin–orbit coupling. Even in the hybrids, a small isotropic part can be off by tens of per cent or more for that reason, as each record's tests on radicals show. Each cell has one k-point. For the same spin density a coupling goes as 1/S. Against measured couplings, HSE06's median error in size was 7% for nuclei other than transition-metal guests' own, which passed our check, and 39% for those, which missed it: d³ and d⁵ ions were too small, and the d⁷ and d⁸ ions of Co, Ni and Cu too large."], "members": [{"member": "N_O, S = 1/2", "note": "on site 3 of O's 4 kinds (2 Ga and 2 Zn at a mean 2.03 Å in the crystal)", "HSE06": -126.0, "DD-PBE0": -125.0, "r²SCAN": -129.0, "PBEsol": -113.0}, {"member": "P_O, S = 1/2", "note": "on site 3 of O's 4 kinds (2 Ga and 2 Zn at a mean 2.03 Å in the crystal); never the lowest charge", "HSE06": -74.1, "DD-PBE0": -73.6, "r²SCAN": -74.6, "PBEsol": -60.2}], "agreement": {"margin": 1.0, "all methods": {"on_each_member's_sign": {"agree": 2, "disagree": 0}, "on_each_pair's_order": {"agree": 1, "disagree": 0}}, "DD-PBE0 against HSE06": {"on_each_member's_sign": {"agree": 2, "disagree": 0}, "on_each_pair's_order": {"agree": 1, "disagree": 0}, "mean_difference": 0.75, "mean_absolute_difference_as_percent_of_the_mean_size": 0.7, "mean_absolute_difference_in_changes_between_members_as_percent_of_their_mean_size": 1.0}, "r²SCAN against HSE06": {"on_each_member's_sign": {"agree": 2, "disagree": 0}, "on_each_pair's_order": {"agree": 1, "disagree": 0}, "mean_difference": -1.75, "mean_absolute_difference_as_percent_of_the_mean_size": 1.7, "mean_absolute_difference_in_changes_between_members_as_percent_of_their_mean_size": 4.8}, "PBEsol against HSE06": {"on_each_member's_sign": {"agree": 2, "disagree": 0}, "on_each_pair's_order": {"agree": 1, "disagree": 0}, "mean_difference": 13.4, "mean_absolute_difference_as_percent_of_the_mean_size": 13.4, "mean_absolute_difference_in_changes_between_members_as_percent_of_their_mean_size": 1.7}}}, {"quantity": "the principal hyperfine coupling of ¹¹⁵In, for the shell and along the axis where it's largest in HSE06, in MHz", "methods_and_checks": ["These are calculated by DFT in VASP, in HSE06, a dielectric-dependent PBE0, r²SCAN and PBEsol, all at HSE06's static structure, with no spin–orbit coupling. Even in the hybrids, a small isotropic part can be off by tens of per cent or more for that reason, as each record's tests on radicals show. Each cell has one k-point. For the same spin density a coupling goes as 1/S. Against measured couplings, HSE06's median error in size was 7% for nuclei other than transition-metal guests' own, which passed our check, and 39% for those, which missed it: d³ and d⁵ ions were too small, and the d⁷ and d⁸ ions of Co, Ni and Cu too large."], "members": [{"member": "N_O, S = 1/2", "note": "on site 3 of O's 4 kinds (2 Ga and 2 Zn at a mean 2.03 Å in the crystal)", "HSE06": -26.1, "DD-PBE0": -25.7, "r²SCAN": -25.1, "PBEsol": -21.0}, {"member": "P_O, S = 1/2", "note": "on site 3 of O's 4 kinds (2 Ga and 2 Zn at a mean 2.03 Å in the crystal); never the lowest charge", "HSE06": -34.7, "DD-PBE0": -34.6, "r²SCAN": -33.6, "PBEsol": -22.1}], "agreement": {"margin": 1.0, "all methods": {"on_each_member's_sign": {"agree": 2, "disagree": 0}, "on_each_pair's_order": {"agree": 1, "disagree": 0}}, "DD-PBE0 against HSE06": {"on_each_member's_sign": {"agree": 2, "disagree": 0}, "on_each_pair's_order": {"agree": 1, "disagree": 0}, "mean_difference": 0.25, "mean_absolute_difference_as_percent_of_the_mean_size": 0.8, "mean_absolute_difference_in_changes_between_members_as_percent_of_their_mean_size": 3.5}, "r²SCAN against HSE06": {"on_each_member's_sign": {"agree": 2, "disagree": 0}, "on_each_pair's_order": {"agree": 1, "disagree": 0}, "mean_difference": 1.05, "mean_absolute_difference_as_percent_of_the_mean_size": 3.5, "mean_absolute_difference_in_changes_between_members_as_percent_of_their_mean_size": 1.2}, "PBEsol against HSE06": {"on_each_member's_sign": {"agree": 2, "disagree": 0}, "on_each_pair's_order": {"agree": 1, "disagree": 0}, "mean_difference": 8.85, "mean_absolute_difference_as_percent_of_the_mean_size": 29.1, "mean_absolute_difference_in_changes_between_members_as_percent_of_their_mean_size": 87.2}}}, {"quantity": "the principal hyperfine coupling of ¹⁷O, for the shell and along the axis where it's largest in HSE06, in MHz", "methods_and_checks": ["These are calculated by DFT in VASP, in HSE06, a dielectric-dependent PBE0, r²SCAN and PBEsol, all at HSE06's static structure, with no spin–orbit coupling. Even in the hybrids, a small isotropic part can be off by tens of per cent or more for that reason, as each record's tests on radicals show. Each cell has one k-point. For the same spin density a coupling goes as 1/S. Against measured couplings, HSE06's median error in size was 7% for nuclei other than transition-metal guests' own, which passed our check, and 39% for those, which missed it: d³ and d⁵ ions were too small, and the d⁷ and d⁸ ions of Co, Ni and Cu too large."], "members": [{"member": "N_O, S = 1/2", "note": "on site 3 of O's 4 kinds (2 Ga and 2 Zn at a mean 2.03 Å in the crystal)", "HSE06": -27.1, "DD-PBE0": -27.0, "r²SCAN": -28.7, "PBEsol": -27.0}, {"member": "P_O, S = 1/2", "note": "on site 3 of O's 4 kinds (2 Ga and 2 Zn at a mean 2.03 Å in the crystal); never the lowest charge", "HSE06": -73.3, "DD-PBE0": -73.4, "r²SCAN": -76.9, "PBEsol": -70.5}], "agreement": {"margin": 1.0, "all methods": {"on_each_member's_sign": {"agree": 2, "disagree": 0}, "on_each_pair's_order": {"agree": 1, "disagree": 0}}, "DD-PBE0 against HSE06": {"on_each_member's_sign": {"agree": 2, "disagree": 0}, "on_each_pair's_order": {"agree": 1, "disagree": 0}, "mean_difference": 0.0, "mean_absolute_difference_as_percent_of_the_mean_size": 0.2, "mean_absolute_difference_in_changes_between_members_as_percent_of_their_mean_size": 0.4}, "r²SCAN against HSE06": {"on_each_member's_sign": {"agree": 2, "disagree": 0}, "on_each_pair's_order": {"agree": 1, "disagree": 0}, "mean_difference": -2.6, "mean_absolute_difference_as_percent_of_the_mean_size": 5.2, "mean_absolute_difference_in_changes_between_members_as_percent_of_their_mean_size": 4.3}, "PBEsol against HSE06": {"on_each_member's_sign": {"agree": 2, "disagree": 0}, "on_each_pair's_order": {"agree": 1, "disagree": 0}, "mean_difference": 1.45, "mean_absolute_difference_as_percent_of_the_mean_size": 2.9, "mean_absolute_difference_in_changes_between_members_as_percent_of_their_mean_size": 5.8}}}, {"quantity": "the principal hyperfine coupling of ⁶⁷Zn, for the shell and along the axis where it's largest in HSE06, in MHz", "methods_and_checks": ["These are calculated by DFT in VASP, in HSE06, a dielectric-dependent PBE0, r²SCAN and PBEsol, all at HSE06's static structure, with no spin–orbit coupling. Even in the hybrids, a small isotropic part can be off by tens of per cent or more for that reason, as each record's tests on radicals show. Each cell has one k-point. For the same spin density a coupling goes as 1/S. Against measured couplings, HSE06's median error in size was 7% for nuclei other than transition-metal guests' own, which passed our check, and 39% for those, which missed it: d³ and d⁵ ions were too small, and the d⁷ and d⁸ ions of Co, Ni and Cu too large."], "members": [{"member": "N_O, S = 1/2", "note": "on site 3 of O's 4 kinds (2 Ga and 2 Zn at a mean 2.03 Å in the crystal)", "HSE06": -26.1, "DD-PBE0": -26.0, "r²SCAN": -28.9, "PBEsol": -26.0}, {"member": "P_O, S = 1/2", "note": "on site 3 of O's 4 kinds (2 Ga and 2 Zn at a mean 2.03 Å in the crystal); never the lowest charge", "HSE06": 34.2, "DD-PBE0": 34.2, "r²SCAN": 33.0, "PBEsol": 47.7}], "agreement": {"margin": 1.0, "all methods": {"on_each_member's_sign": {"agree": 2, "disagree": 0}, "on_each_pair's_order": {"agree": 1, "disagree": 0}}, "DD-PBE0 against HSE06": {"on_each_member's_sign": {"agree": 2, "disagree": 0}, "on_each_pair's_order": {"agree": 1, "disagree": 0}, "mean_difference": 0.05, "mean_absolute_difference_as_percent_of_the_mean_size": 0.2, "mean_absolute_difference_in_changes_between_members_as_percent_of_their_mean_size": 0.2}, "r²SCAN against HSE06": {"on_each_member's_sign": {"agree": 2, "disagree": 0}, "on_each_pair's_order": {"agree": 1, "disagree": 0}, "mean_difference": -2.0, "mean_absolute_difference_as_percent_of_the_mean_size": 6.6, "mean_absolute_difference_in_changes_between_members_as_percent_of_their_mean_size": 2.7}, "PBEsol against HSE06": {"on_each_member's_sign": {"agree": 2, "disagree": 0}, "on_each_pair's_order": {"agree": 1, "disagree": 0}, "mean_difference": 6.8, "mean_absolute_difference_as_percent_of_the_mean_size": 22.6, "mean_absolute_difference_in_changes_between_members_as_percent_of_their_mean_size": 22.2}}}]}